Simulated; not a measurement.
{"material": "Fddd TiSi₂(010) on P6₃/mmc WS₂(0001)", "family": "metals on semiconductors and insulators", "design": {"substrate": "WS2", "film": "TiSi2", "fit": 1}, "method": "One abrupt interface between two stoichiometric slabs in vacuum, at 0 K, with the film strained to the substrate. Indices are on the axes of each space group's standard setting. Each crystal was relaxed beforehand in r²SCAN+rVV10 in VASP. The learned potential PET-MAD ranked its faces and endings, and with D3 chose the arrangement, and but for magnetic metals and some other magnets set the film's thinning and inner displacements and each slab's far face, which DFT holds as they are. r²SCAN+rVV10 in our DFT code (PAW, 480 eV, dipole correction) relaxed up to 6 Å on each side of the interface, and the same atoms of each slab alone, for up to three pairs of endings. The values are those of the pair with the highest work of separation less the cost of its two cuts, which is the potential's less what the bare slabs gain in DFT. Band edges are those of the unstrained bulk crystals in HSE06, plus any spin–orbit shift from r²SCAN in VASP, lined up by the atoms' potentials in each slab's middle, and followed to the interface along any field there.", "check_against_measurements": {"summary": "The barriers were compared with published measurements on 249 pairs, whatever face was measured and with a pair's two barriers related by its measured gap, and were 0.45 eV off for electrons and 0.53 for holes (root mean square), with the largest misses on wide gaps. Their differences between two substrates under one metal beat predicting none, though for electrons only narrowly without the gaps of over 5 eV, but those between two metals on one substrate didn't: they were 0.44 eV off against 0.38, though 70% of those measured at 0.2 eV or more had the right sign. The works were compared with those of 62 pairs, mostly from liquid drops on ceramics or glass and then raised by 28% (the median by which the solid metals' calculated surface energies exceed their liquids' measured surface tensions), and were 0.76 J/m² too high on average, most of all on nitrides, SiC and diamond, and their differences were worse than predicting none (1.04 against 0.54 J/m²). The dipole is unchecked. Where two metals' barriers were calculated to differ by 0.65 eV or more, the measured difference was typically a third of that, so a ranking of metals is the calculation's, and may not hold in real contacts. The 25 electron barriers that were calculated at 0.6 eV or less, with 1.5 eV or more for holes, were 0.5 eV too low on average. About a fifth of the library was added after this comparison: most of its magnets, ordered alloys and semimetals, every crystal of over 24 atoms, and those with Pr, Nd or a noble gas. Eleven electron barriers with those metals, seven of them Cr's, were then 0.77 eV off, or 0.43 without Cr on BN, which was 2.2 eV too low. Three more were stopped unfinished.", "properties": {"electron barrier": {"bar": "missed, with an error in a change of substrate of 0.63 eV, against a bar of 0.40 and 1.31 for predicting no change", "least_change_taken_as_resolved": "0.65 eV"}, "hole barrier": {"bar": "missed, with an error in a change of substrate of 0.80 eV, against a bar of 0.40 and 1.71 for predicting no change", "least_change_taken_as_resolved": "0.8 eV"}}, "failed": {"a barrier's change between two metals on one substrate": "an error of 0.44 eV, against a bar of 0.40 and 0.38 for predicting no change", "work of separation": "an error in a change of 1.04 J/m², against a bar of 0.45 and 0.54 for predicting no change"}}, "known_limit": "Against measurements of liquid metals on crystals with a gap, this method's works of separation did worse than predicting no change. They are those of ideal, clean faces, and can be many times the measured ones, above all on diamond, SiC and nitrides.", "warnings": ["Nothing tests how far the two crystals would react in time, or whether this interface could be grown. Other faces, endings or oxygen contents can give very different values."], "caution": "Some of these results are doubtful; see the notes after them.", "substrate": {"formula": "WS2", "space_group": "P6_3/mmc", "lattice_lengths_A": [3.167, 3.167, 12.419], "face": "(0001)", "cells_in_the_ending": 1, "outer_planes_before_relaxing": "S, W at 1.6 Å", "on_the_relaxed_bare_face": "each element's outermost atom lies at a depth of 0.0 Å for S and 1.6 Å for W", "hse06_gap_eV": 1.5, "r2scan_rvv10_gap_without_spin_orbit_coupling_eV": 1.11, "spin_orbit_coupling_included": true, "bare_ionisation_energy_eV": 5.46, "bare_electron_affinity_eV": 3.95}, "film": {"formula": "TiSi2", "space_group": "Fddd", "lattice_lengths_A": [4.777, 8.226, 8.508], "face": "(010)", "cells_in_the_ending": 1, "outer_planes_before_relaxing": "Si, Ti at 0.7 Å, Si at 1.4 Å, Si at 2.1 Å", "on_the_relaxed_bare_face": "each element's outermost atom lies at a depth of 0.0 Å for Si and 0.6 Å for Ti", "note": "The lattice lengths are the unstrained crystal's, and the bare levels the strained film's.", "bare_work_function_eV": 4.57}, "fit": "3 cells of TiSi₂(010) on 7 of WS₂(0001), with [301] along [5-4-10], in 60.8 Å² and 138 atoms; the film is strained by +1.3% and −1.5% in the plane and +0.4% along its normal", "values": {"electron_barrier_eV": 0.45, "hole_barrier_eV": 1.05, "work_of_separation_J_per_m2": 0.38, "shortest_distance_across_A": 2.82, "interface_dipole_eV": 0.17}, "standard_errors": {}, "definitions": {"electron_barrier_eV": "The substrate's conduction edge less the Fermi level.", "hole_barrier_eV": "The Fermi level less the substrate's valence edge.", "work_of_separation_J_per_m2": "The energy to part the interface into two relaxed slabs, with the film still strained.", "shortest_distance_across_A": "The shortest distance between an atom of the substrate and one of the film.", "interface_dipole_eV": "How far joining raises the film's levels against the substrate's, from where a common vacuum level puts them."}, "search": ["the learned potential PET-MAD, with D3's dispersion, relaxed 32 placings, and has a work of separation of 0.77 J/m² for this one", "WS₂ ends, before relaxing and in one cell of its face, in S, W at 1.6 Å", "TiSi₂ ends, before relaxing and in one cell of its face, in Si, Ti at 0.7 Å, Si at 1.4 Å, Si at 2.1 Å"], "other_endings": [], "bonding": "shortest distance across 2.82 Å (Si–S, the film's atom first); contacts within 1.17 times their covalent radii and 0.7 Å of both atoms' shortest: Ti–S 1.6 per nm² at 2.95 Å", "structure": {"cell_A": [[-1.584, 8.229, 0.0], [-6.335, -5.486, 0.0], [0.0, 0.0, 50.4]], "symbols": "S W S S W S S W S S W S S W S S W S S W S S W S S W S S W S S W S S W S S W S S W S S W S S W S S W S S W S S W S S W S S W S S W S S W S S W S S W S S W S S W S S W S Si Ti Si Si Ti Si Si Ti Si Si Ti Si Si Ti Si Si Ti Si Si Ti Si Si Ti Si Si Ti Si Si Ti Si Si Ti Si Si Ti Si Si Ti Si Si Ti Si Si Ti Si Si Ti Si Si Ti Si Si Ti Si", "substrate_atoms": 84, "positions_from_the_learned_potential_A": [[-3.17, -1.83, 7.55], [-4.75, -0.92, 9.11], [-3.17, -1.83, 10.68], [-4.75, -0.91, 13.73], [-3.17, -1.83, 15.29], [-4.75, -0.91, 16.85], [-3.17, -1.83, 19.94], [-4.75, -0.91, 21.5], [-3.17, -1.83, 23.06], [-4.71, -0.91, 26.13], [-3.13, -1.82, 27.72], [-4.75, -0.95, 29.29], [-4.75, 0.91, 7.55], [-6.34, 1.83, 9.11], [-4.75, 0.91, 10.68], [-6.33, 1.83, 13.73], [-4.75, 0.91, 15.29], [-6.33, 1.83, 16.85], [-4.75, 0.91, 19.94], [-6.33, 1.83, 21.5], [-4.75, 0.91, 23.06], [-6.29, 1.83, 26.12], [-4.73, 0.91, 27.72], [-6.35, 1.82, 29.25], [-1.58, 0.91, 7.55], [-3.17, 1.83, 9.11], [-1.58, 0.91, 10.68], [-3.17, 1.83, 13.73], [-1.58, 0.91, 15.29], [-3.17, 1.83, 16.85], [-1.58, 0.91, 19.94], [-3.17, 1.83, 21.5], [-1.58, 0.91, 23.06], [-3.16, 1.82, 26.13], [-1.57, 0.92, 27.7], [-3.15, 1.89, 29.27], [-3.17, 3.66, 7.55], [-4.75, 4.57, 9.11], [-3.17, 3.66, 10.68], [-4.75, 4.57, 13.73], [-3.17, 3.66, 15.29], [-4.75, 4.57, 16.85], [-3.17, 3.66, 19.94], [-4.75, 4.57, 21.5], [-3.17, 3.66, 23.06], [-4.74, 4.6, 26.12], [-3.15, 3.67, 27.65], [-4.71, 4.56, 29.25], [-6.33, 3.66, 7.55], [-6.34, -3.66, 9.11], [-6.33, 3.66, 10.68], [-6.33, -3.66, 13.73], [-6.33, 3.66, 15.29], [-6.33, -3.66, 16.85], [-6.33, 3.66, 19.94], [-6.33, -3.66, 21.5], [-6.33, 3.66, 23.06], [-6.32, -3.67, 26.11], [-6.31, 3.66, 27.68], [-6.32, -3.64, 29.22], [-6.33, -1.83, 7.55], [-1.58, 4.57, 9.11], [-6.33, -1.83, 10.68], [-1.58, 4.57, 13.73], [-6.33, -1.83, 15.29], [-1.58, 4.57, 16.85], [-6.33, -1.83, 19.94], [-1.58, 4.57, 21.5], [-6.33, -1.83, 23.06], [-1.56, 4.58, 26.07], [-6.31, -1.84, 27.65], [-1.55, 4.58, 29.16], [-1.58, 6.4, 7.55], [-1.58, -0.92, 9.11], [-1.58, 6.4, 10.68], [-1.58, -0.91, 13.73], [-1.58, 6.4, 15.29], [-1.58, -0.91, 16.85], [-1.58, 6.4, 19.94], [-1.58, -0.91, 21.5], [-1.58, 6.4, 23.06], [-1.58, -0.9, 26.12], [-1.56, 6.41, 27.65], [-1.51, -0.9, 29.28], [-7.4, 1.59, 42.85], [-4.23, 0.45, 42.24], [-1.84, 0.8, 41.4], [-2.66, -1.41, 41.05], [-1.88, 7.27, 40.24], [-4.23, 0.41, 39.48], [-1.87, 0.88, 38.89], [-2.66, -1.41, 38.2], [-1.87, 7.28, 37.49], [-4.24, 0.42, 36.85], [-1.87, 0.88, 36.13], [-2.66, -1.4, 35.47], [-1.86, 7.27, 34.83], [-4.26, 0.42, 34.12], [-6.64, -0.06, 33.23], [-2.6, -1.56, 33.01], [-1.88, 7.31, 31.99], [-3.27, 0.15, 31.64], [-2.65, 2.5, 42.85], [-5.81, -4.12, 42.24], [-5.01, 4.46, 41.4], [-5.83, 2.25, 41.05], [-3.46, 2.7, 40.24], [-5.82, -4.16, 39.48], [-5.04, 4.54, 38.89], [-5.83, 2.25, 38.2], [-3.45, 2.7, 37.49], [-5.83, -4.15, 36.85], [-5.04, 4.53, 36.12], [-5.83, 2.25, 35.42], [-3.44, 2.69, 34.83], [-5.83, -4.15, 34.16], [-1.83, 0.9, 33.36], [-5.81, 2.15, 32.91], [-3.44, 2.68, 32.0], [-5.19, -4.29, 31.65], [-4.24, -2.07, 42.85], [-2.64, 5.02, 42.24], [-6.59, -0.11, 41.4], [-1.08, 3.16, 41.05], [-5.04, -1.87, 40.24], [-2.65, 4.98, 39.48], [-6.62, -0.04, 38.89], [-1.08, 3.16, 38.2], [-5.04, -1.87, 37.49], [-2.66, 4.99, 36.85], [-6.62, -0.04, 36.12], [-1.08, 3.17, 35.41], [-5.03, -1.87, 34.82], [-2.66, 4.98, 34.17], [-5.02, 4.48, 33.31], [-1.03, 3.09, 32.83], [-4.97, -1.8, 32.04], [-2.13, 4.84, 31.56]], "relaxed_positions_A": [[-3.17, -1.83, 7.55], [-4.75, -0.92, 9.11], [-3.17, -1.83, 10.68], [-4.75, -0.91, 13.73], [-3.17, -1.83, 15.29], [-4.75, -0.91, 16.85], [-3.17, -1.83, 19.94], [-4.75, -0.91, 21.5], [-3.17, -1.83, 23.06], [-4.8, -0.87, 26.19], [-3.23, -1.8, 27.75], [-4.84, -0.92, 29.35], [-4.75, 0.91, 7.55], [-6.34, 1.83, 9.11], [-4.75, 0.91, 10.68], [-6.33, 1.83, 13.73], [-4.75, 0.91, 15.29], [-6.33, 1.83, 16.85], [-4.75, 0.91, 19.94], [-6.33, 1.83, 21.5], [-4.75, 0.91, 23.06], [-6.37, 1.85, 26.17], [-4.82, 0.95, 27.79], [-6.44, 1.86, 29.31], [-1.58, 0.91, 7.55], [-3.17, 1.83, 9.11], [-1.58, 0.91, 10.68], [-3.17, 1.83, 13.73], [-1.58, 0.91, 15.29], [-3.17, 1.83, 16.85], [-1.58, 0.91, 19.94], [-3.17, 1.83, 21.5], [-1.58, 0.91, 23.06], [-3.25, 1.85, 26.19], [-1.66, 0.95, 27.74], [-3.23, 1.93, 29.36], [-3.17, 3.66, 7.55], [-4.75, 4.57, 9.11], [-3.17, 3.66, 10.68], [-4.75, 4.57, 13.73], [-3.17, 3.66, 15.29], [-4.75, 4.57, 16.85], [-3.17, 3.66, 19.94], [-4.75, 4.57, 21.5], [-3.17, 3.66, 23.06], [-4.83, 4.62, 26.16], [-3.24, 3.71, 27.71], [-4.82, 4.6, 29.3], [-6.33, 3.66, 7.55], [-6.34, -3.66, 9.11], [-6.33, 3.66, 10.68], [-6.33, -3.66, 13.73], [-6.33, 3.66, 15.29], [-6.33, -3.66, 16.85], [-6.33, 3.66, 19.94], [-6.33, -3.66, 21.5], [-6.33, 3.66, 23.06], [-6.41, -3.64, 26.15], [-6.41, 3.69, 27.73], [-6.41, -3.62, 29.26], [-6.33, -1.83, 7.55], [-1.58, 4.57, 9.11], [-6.33, -1.83, 10.68], [-1.58, 4.57, 13.73], [-6.33, -1.83, 15.29], [-1.58, 4.57, 16.85], [-6.33, -1.83, 19.94], [-1.58, 4.57, 21.5], [-6.33, -1.83, 23.06], [-1.65, 4.6, 26.13], [-6.4, -1.8, 27.7], [-1.64, 4.61, 29.24], [-1.58, 6.4, 7.55], [-1.58, -0.92, 9.11], [-1.58, 6.4, 10.68], [-1.58, -0.91, 13.73], [-1.58, 6.4, 15.29], [-1.58, -0.91, 16.85], [-1.58, 6.4, 19.94], [-1.58, -0.91, 21.5], [-1.58, 6.4, 23.06], [-1.66, -0.87, 26.17], [-1.65, 6.43, 27.7], [-1.62, -0.89, 29.3], [-7.25, 1.48, 43.16], [-4.07, 0.34, 42.55], [-1.69, 0.69, 41.71], [-2.5, -1.52, 41.36], [-1.72, 7.17, 40.55], [-4.08, 0.31, 39.79], [-1.71, 0.77, 39.2], [-2.51, -1.52, 38.51], [-1.71, 7.17, 37.8], [-4.09, 0.31, 37.17], [-1.71, 0.77, 36.4], [-2.5, -1.5, 35.8], [-1.71, 7.18, 35.11], [-4.08, 0.31, 34.38], [-6.48, -0.16, 33.59], [-2.46, -1.65, 33.36], [-1.76, 7.23, 32.32], [-2.92, 0.02, 31.88], [-2.5, 2.39, 43.16], [-5.65, -4.23, 42.55], [-4.85, 4.35, 41.71], [-5.67, 2.14, 41.36], [-3.3, 2.59, 40.55], [-5.66, -4.27, 39.79], [-4.88, 4.43, 39.2], [-5.67, 2.14, 38.51], [-3.3, 2.6, 37.8], [-5.67, -4.26, 37.17], [-4.88, 4.41, 36.35], [-5.67, 2.12, 35.68], [-3.3, 2.6, 35.08], [-5.64, -4.27, 34.47], [-1.65, 0.95, 33.69], [-5.68, 2.08, 32.99], [-3.29, 2.51, 32.24], [-5.5, -4.19, 31.87], [-4.08, -2.18, 43.16], [-2.49, 4.92, 42.55], [-6.44, -0.22, 41.71], [-0.92, 3.05, 41.36], [-4.89, -1.98, 40.55], [-2.49, 4.88, 39.79], [-6.46, -0.14, 39.2], [-0.92, 3.05, 38.51], [-4.88, -1.98, 37.8], [-2.5, 4.88, 37.17], [-6.47, -0.15, 36.38], [-0.92, 3.05, 35.7], [-4.89, -1.97, 35.08], [-2.49, 4.88, 34.49], [-4.89, 4.37, 33.36], [-0.9, 3.12, 32.85], [-4.8, -1.85, 32.33], [-2.67, 4.88, 31.86]], "largest_force_eV_per_A": 0.05}, "notes_on_the_results": {"warnings": ["The joined cell has rearranged, moving an atom of Si in TiSi₂ by 1.2 Å, and another search could end elsewhere."]}, "run_times": ["structure search with the learned potential PET-MAD and D3 (138 atoms): 142 s on 16 vCPUs (Intel Xeon).", "r²SCAN+rVV10 potentials and edges of a bulk crystal in our DFT code (6 atoms): 7 s on 16 vCPUs (AMD EPYC).", "HSE06 band edges of a bulk crystal in our DFT code (6 atoms): 10 s on 16 vCPUs (AMD EPYC).", "r²SCAN+rVV10 relaxation of a slab in our DFT code, 3 runs (54 to 138 atoms): 51 to 925 s each on 16 vCPUs (Intel Xeon).", "r²SCAN+rVV10 single point of a slab in our DFT code (138 atoms): 223 s on 60 vCPUs (AMD EPYC).", "r²SCAN+rVV10 single point of a slab in our DFT code, 2 runs (54 to 84 atoms): 70 to 208 s each on 16 vCPUs (Intel Xeon)."]}